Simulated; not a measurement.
{"material": "amorphous Si₈₅Mg₁₅ oxynitride with 24% N", "family": "silicate, aluminate and oxynitride glasses", "design": {"Al": 0, "Mg": 15, "Sr": 0, "La": 0, "Y": 0, "Sc": 0, "Ta": 0, "Ti": 0, "nitrogen": 24}, "nominal_atomic_percent": {"Si": 32.05, "Mg": 5.66, "O": 47.34, "N": 14.95}, "method": "One small cell of this glass, which a learned potential quenched from the melt. r²SCAN in the DFT code relaxed the atoms without spin, in a cell whose volume the potential had set, and HSE06 was run on the result. A gap lies between a cell's highest filled and lowest empty levels at Γ, so tail and defect states count. The formation energy is from the elements' crystals and O₂ and N₂ molecules, with no correction. The quench is many orders of magnitude faster than any real melt's, and the glass has no hydrogen or pores, so a deposited film may be denser or lighter. This composition may crystallise, unmix or lose nitrogen when it is really melted.", "check_against_measurements": "None of these values has been checked against measurements.", "atoms_in_the_cell": {"Mg": 5, "N": 12, "O": 37, "Si": 25}, "shows_crystalline_order": false, "formation_energy_ev_per_atom": -2.398, "r2scan_gap_ev": 3.262, "hse06_gap_ev": 4.186, "relaxation": {"converged": true, "steps": 6, "energy_change_ev": -0.093, "largest_force_left_ev_per_angstrom": 0.02}, "structure_from_the_learned_potential": {"cubic_cell_side_angstrom": 10.114, "positions_angstrom": {"Mg": [[9.673, 7.024, 1.859], [8.085, 7.396, 8.458], [9.038, 9.843, 2.234], [6.223, 8.113, 0.278], [6.3, 2.413, 4.234]], "N": [[8.353, 2.96, 4.018], [4.127, 6.3, 7.618], [0.792, 2.282, 5.334], [6.552, 2.451, 9.758], [1.761, 3.618, 0.96], [3.056, 0.945, 6.736], [8.191, 5.943, 3.026], [4.867, 1.051, 4.569], [3.4, 9.924, 2.159], [2.921, 0.386, 9.53], [5.943, 1.272, 7.271], [7.816, 9.34, 6.425]], "O": [[9.455, 2.914, 10.019], [3.484, 5.547, 10.049], [6.196, 4.349, 4.072], [6.677, 6.808, 6.751], [1.886, 7.306, 8.881], [5.452, 6.946, 2.557], [2.992, 2.314, 3.008], [2.029, 10.018, 4.408], [1.216, 4.117, 3.552], [0.661, 4.887, 8.936], [7.687, 8.289, 1.932], [7.034, 9.09, 8.841], [0.641, 8.826, 2.392], [1.181, 6.208, 0.989], [5.14, 9.05, 6.27], [6.412, 6.449, 9.22], [1.933, 6.931, 6.109], [3.366, 5.312, 2.48], [6.843, 7.997, 4.409], [0.423, 10.025, 6.44], [4.13, 8.083, 10.035], [4.069, 2.707, 8.555], [2.859, 7.671, 3.297], [9.138, 0.316, 4.273], [9.327, 7.152, 10.001], [9.715, 7.828, 5.219], [0.345, 1.827, 2.651], [2.615, 4.436, 5.929], [0.101, 5.117, 5.647], [6.042, 4.222, 7.683], [4.238, 6.24, 4.893], [1.488, 2.436, 8.512], [5.458, 10.047, 0.57], [5.476, 1.81, 2.251], [7.899, 1.011, 1.05], [9.829, 6.846, 7.647], [8.442, 1.119, 8.399]], "Si": [[8.222, 1.955, 9.758], [9.671, 1.945, 4.128], [3.421, 6.871, 9.108], [2.459, 5.197, 1.136], [4.026, 6.545, 3.306], [3.795, 9.683, 0.467], [1.219, 3.978, 5.192], [3.244, 5.962, 6.154], [7.74, 4.504, 3.724], [0.85, 3.425, 9.612], [0.526, 6.483, 9.3], [4.104, 1.137, 3.077], [7.039, 7.215, 3.01], [9.314, 9.378, 5.6], [5.795, 5.855, 7.85], [2.886, 1.551, 8.4], [6.223, 1.325, 0.901], [6.533, 8.258, 5.95], [7.249, 0.166, 7.762], [5.651, 2.712, 8.27], [4.691, 0.561, 6.166], [1.593, 2.911, 2.493], [1.652, 0.779, 5.764], [0.33, 6.668, 6.149], [2.126, 9.097, 3.03]]}}, "structure_relaxed_by_dft": {"cubic_cell_side_angstrom": 10.114, "positions_angstrom": {"Mg": [[9.697, 6.985, 1.844], [8.093, 7.414, 8.46], [9.039, 9.825, 2.233], [6.206, 8.115, 0.263], [6.277, 2.427, 4.204]], "N": [[8.36, 2.969, 3.963], [4.136, 6.301, 7.628], [0.803, 2.29, 5.311], [6.549, 2.427, 9.741], [1.776, 3.609, 0.964], [3.057, 0.949, 6.743], [8.185, 5.94, 3.002], [4.883, 1.013, 4.572], [3.382, 9.908, 2.158], [2.912, 0.434, 9.558], [5.937, 1.274, 7.272], [7.832, 9.337, 6.433]], "O": [[9.462, 2.884, 10.055], [3.473, 5.537, 10.035], [6.192, 4.352, 4.059], [6.694, 6.812, 6.777], [1.873, 7.308, 8.874], [5.434, 6.963, 2.57], [3.013, 2.298, 3.036], [2.008, 10.019, 4.407], [1.233, 4.116, 3.546], [0.63, 4.882, 8.964], [7.652, 8.291, 1.93], [7.042, 9.091, 8.842], [0.626, 8.813, 2.398], [1.203, 6.221, 0.984], [5.156, 9.04, 6.296], [6.425, 6.437, 9.239], [1.944, 6.945, 6.118], [3.369, 5.316, 2.479], [6.849, 7.977, 4.419], [0.429, 10.048, 6.456], [4.107, 8.081, 10.038], [4.061, 2.729, 8.548], [2.827, 7.659, 3.314], [9.152, 0.329, 4.268], [9.323, 7.155, 10.001], [9.738, 7.85, 5.222], [0.378, 1.81, 2.642], [2.623, 4.446, 5.927], [0.123, 5.141, 5.619], [6.051, 4.228, 7.679], [4.237, 6.249, 4.9], [1.483, 2.46, 8.502], [5.448, 10.036, 0.559], [5.47, 1.793, 2.246], [7.887, 1.0, 1.044], [9.831, 6.835, 7.645], [8.452, 1.126, 8.384]], "Si": [[8.219, 1.946, 9.755], [9.679, 1.96, 4.104], [3.4, 6.868, 9.111], [2.46, 5.2, 1.139], [4.011, 6.549, 3.314], [3.779, 9.687, 0.465], [1.234, 3.989, 5.186], [3.247, 5.972, 6.165], [7.719, 4.499, 3.687], [0.846, 3.424, 9.627], [0.51, 6.492, 9.294], [4.108, 1.097, 3.084], [7.029, 7.207, 3.006], [9.327, 9.396, 5.613], [5.804, 5.86, 7.87], [2.876, 1.572, 8.406], [6.21, 1.309, 0.894], [6.541, 8.25, 5.957], [7.25, 0.17, 7.77], [5.639, 2.722, 8.266], [4.69, 0.547, 6.175], [1.624, 2.899, 2.498], [1.659, 0.795, 5.759], [0.343, 6.682, 6.154], [2.111, 9.092, 3.036]]}}, "run_times": ["a learned potential's quench at 7 K/ps in LAMMPS, 4 melts to a run, 4 runs (400 to 403 atoms): 3,280 to 4,718 s each on 4 vCPUs (AMD EPYC, Intel Xeon).", "a learned potential's quench of 6 small cells in LAMMPS (80 atoms): 220 s on 4 vCPUs (AMD EPYC).", "r²SCAN relaxation, 6 runs (79 to 82 atoms): 34 to 53 s each on 16 vCPUs (Intel Xeon).", "r²SCAN single point, 6 runs (79 to 82 atoms): 9 to 14 s each on 16 vCPUs (Intel Xeon).", "HSE06 single point, 6 runs (79 to 82 atoms): 18 to 33 s each on 16 vCPUs (AMD EPYC, Intel Xeon)."]}